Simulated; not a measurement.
{"material": "Pnma NaMgF₃(001) on Cmc2₁ Si₂N₂O(110)", "family": "junctions of semiconductors and insulators", "design": {"substrate": "Si2N2O", "film": "NaMgF3", "fit": 1}, "method": "One abrupt interface between two stoichiometric slabs in vacuum, at 0 K, with the film strained to the substrate. Indices are on the axes of each space group's standard setting. Each crystal was relaxed beforehand in r²SCAN+rVV10 in VASP. The learned potential PET-MAD ranked its faces and endings, and with D3 chose the arrangement, and but for magnetic metals and some other magnets set the film's thinning and inner displacements and each slab's far face, which DFT holds as they are. r²SCAN+rVV10 in our DFT code (PAW, 480 eV, dipole correction) relaxed up to 6 Å on each side of the interface, and the same atoms of each slab alone, for up to three pairs of endings. The values are those of the pair with the highest work of separation less the cost of its two cuts, which is the potential's less what the bare slabs gain in DFT. Band edges are those of the unstrained bulk crystals in HSE06, plus any spin–orbit shift from r²SCAN in VASP, lined up by the atoms' potentials in each slab's middle, and followed to the interface along any field there.", "check_against_measurements": {"summary": "The valence offsets were compared with published measurements on 103 pairs, whatever face was measured, and the conduction offsets on 40, many of them derived from measured gaps. They were 0.91 and 0.93 eV off (root mean square). Half of the valence offsets were within 0.38 eV, but 19 missed by over 1 eV, and the worst by 3.9 eV. Sorted afterwards, those with a face that is said to be made neutral by a partly filled plane, or with a warning of a field, did no better than predicting no change, and those with a gap of over 6 eV were about 1.2 eV off. The work and the dipole are unchecked. About a fifth of the library was added after this comparison: most of its magnets, ordered alloys and semimetals, every crystal of over 24 atoms, and those with Pr, Nd or a noble gas.", "properties": {"valence offset": {"bar": "missed, with a mean error in a change of 0.92 eV, against a bar of 0.35 and 1.76 for predicting no change", "least_change_taken_as_resolved": "0.95 eV"}, "conduction offset": {"bar": "missed, with a mean error in a change of 0.70 eV, against a bar of 0.35 and 1.42 for predicting no change", "least_change_taken_as_resolved": "0.95 eV"}}}, "warnings": ["Nothing tests how far the two crystals would react in time, or whether this interface could be grown. Other faces, endings or oxygen contents can give very different values."], "caution": "Some of these results are doubtful; see the notes after them.", "substrate": {"formula": "Si2N2O", "space_group": "Cmc2_1", "lattice_lengths_A": [8.874, 5.489, 4.849], "face": "(110)", "cells_in_the_ending": 1, "outer_planes_before_relaxing": "SiN, O at 0.6 Å, N at 1.2 Å, Si₂ at 1.6 Å", "on_the_relaxed_bare_face": "each element's outermost atom lies at a depth of 0.0 Å for N, 0.4 Å for Si and 0.5 Å for O", "hse06_gap_eV": 6.65, "r2scan_rvv10_gap_without_spin_orbit_coupling_eV": 5.54, "spin_orbit_coupling_included": false, "bare_ionisation_energy_eV": 7.83, "bare_electron_affinity_eV": 1.18}, "film": {"formula": "NaMgF3", "space_group": "Pnma", "lattice_lengths_A": [5.442, 7.553, 5.269], "face": "(001)", "cells_in_the_ending": 1, "outer_planes_before_relaxing": "F₂, F at 0.5 Å, Na₂Mg₂ at 1.0 Å, F at 1.6 Å", "on_the_relaxed_bare_face": "each element's outermost atom lies at a depth of 0.0 Å for F, 0.5 Å for Na and 1.0 Å for Mg", "note": "The lattice lengths are the unstrained crystal's, and the bare levels the strained film's.", "hse06_gap_eV": 9.61, "r2scan_rvv10_gap_without_spin_orbit_coupling_eV": 8.16, "spin_orbit_coupling_included": false, "bare_ionisation_energy_eV": 10.56, "bare_electron_affinity_eV": 0.96}, "fit": "2 cells of NaMgF₃(001) on 3 of Si₂N₂O(110), with [100] along [1-10], in 75.9 Å² and 260 atoms; the film is strained by −3.7% and −4.1% in the plane and +3.3% along its normal", "values": {"valence_offset_eV": -3.72, "conduction_offset_eV": -0.77, "work_of_separation_J_per_m2": 1.06, "shortest_distance_across_A": 1.66, "interface_dipole_eV": -0.99, "alignment": "staggered (type II), with the lower conduction edge in NaMgF₃ and the higher valence edge in Si₂N₂O"}, "standard_errors": {}, "definitions": {"valence_offset_eV": "The film's valence edge less the substrate's.", "conduction_offset_eV": "The film's conduction edge less the substrate's.", "work_of_separation_J_per_m2": "The energy to part the interface into two relaxed slabs, with the film still strained.", "shortest_distance_across_A": "The shortest distance between an atom of the substrate and one of the film.", "interface_dipole_eV": "How far joining raises the film's levels against the substrate's, from where a common vacuum level puts them."}, "search": ["the learned potential PET-MAD, with D3's dispersion, relaxed 32 placings, and has a work of separation of 1.11 J/m² for this one", "Si₂N₂O ends, before relaxing and in one cell of its face, in SiN, O at 0.6 Å, N at 1.2 Å, Si₂ at 1.6 Å", "NaMgF₃ ends, before relaxing and in one cell of its face, in F₂, F at 0.5 Å, Na₂Mg₂ at 1.0 Å, F at 1.6 Å"], "other_endings": [], "bonding": "shortest distance across 1.66 Å (F–Si, the film's atom first); contacts within 1.17 times their covalent radii and 0.7 Å of both atoms' shortest: F–Si 4.0 per nm² at 1.66–1.75 Å, Mg–N 2.6 per nm² at 2.13–2.21 Å, Na–N 2.6 per nm² at 2.41–2.57 Å, Na–O 1.3 per nm² at 2.57 Å", "structure": {"cell_A": [[0.0, 5.217, 0.0], [-14.547, 0.0, 0.0], [0.0, 0.0, 50.4]], "symbols": "N Si O N Si Si N O Si N N Si O N Si Si N O Si N N Si O N Si Si N O Si N N Si O N Si Si N O Si N N Si O N Si Si N O Si N N Si O N Si Si N O Si N N Si O N Si Si N O Si N N Si O N Si Si N O Si N N Si O N Si Si N O Si N N Si O N Si Si N O Si N N Si O N Si Si N O Si N N Si O N Si Si N O Si N F F F Na Mg Mg Na F F F F F F Na Mg Mg Na F F F F F F Na Mg Mg Na F F F F F F Na Mg Mg Na F F F F F F Na Mg Mg Na F F F F F F Na Mg Mg Na F F F F F F Na Mg Mg Na F F F F F F Na Mg Mg Na F F F F F F Na Mg Mg Na F F F F F F Na Mg Mg Na F F F F F F Na Mg Mg Na F F F F F F Na Mg Mg Na F F F F F F Na Mg Mg Na F F F F F F Na Mg Mg Na F F F", "substrate_atoms": 120, "positions_from_the_learned_potential_A": [[-8.97, 2.26, 6.8], [-7.47, 2.62, 7.22], [-6.88, 4.1, 7.33], [-6.52, 1.46, 7.96], [-4.82, 1.68, 8.2], [-7.27, 0.01, 8.48], [-8.95, 0.19, 8.77], [-9.48, 2.77, 9.44], [-4.85, 4.31, 9.89], [-6.53, 4.71, 9.94], [-8.95, 4.51, 11.42], [-7.28, 4.88, 11.49], [-7.02, 1.17, 12.02], [-6.52, 3.77, 12.58], [-4.85, 4.01, 12.9], [-7.27, 2.33, 13.13], [-8.95, 2.56, 13.45], [-9.44, 5.16, 14.01], [-4.85, 1.45, 14.54], [-6.52, 1.84, 14.61], [-8.95, 1.61, 16.09], [-7.27, 1.99, 16.15], [-7.02, 3.5, 16.69], [-6.52, 0.89, 17.25], [-4.85, 1.12, 17.56], [-7.27, 4.66, 17.8], [-8.95, 4.89, 18.12], [-9.44, 2.27, 18.68], [-4.85, 3.79, 19.21], [-6.52, 4.18, 19.29], [-8.93, 3.91, 20.75], [-7.26, 4.3, 20.86], [-7.04, 0.58, 21.45], [-6.52, 3.18, 21.95], [-4.84, 3.43, 22.2], [-7.25, 1.73, 22.61], [-8.93, 2.02, 22.84], [-9.44, 4.62, 23.28], [-4.92, 0.88, 23.73], [-6.52, 1.23, 24.08], [-4.12, 2.26, 6.8], [-2.62, 2.62, 7.22], [-2.03, 4.1, 7.33], [-1.67, 1.46, 7.96], [-14.52, 1.68, 8.2], [-2.42, 0.01, 8.48], [-4.1, 0.19, 8.77], [-4.63, 2.77, 9.44], [-0.0, 4.31, 9.89], [-1.68, 4.71, 9.94], [-4.1, 4.51, 11.42], [-2.43, 4.88, 11.49], [-2.17, 1.17, 12.02], [-1.68, 3.77, 12.58], [-0.0, 4.01, 12.9], [-2.43, 2.33, 13.13], [-4.1, 2.56, 13.45], [-4.59, 5.16, 14.01], [-0.0, 1.45, 14.54], [-1.68, 1.84, 14.61], [-4.1, 1.61, 16.09], [-2.43, 1.99, 16.15], [-2.17, 3.5, 16.69], [-1.68, 0.89, 17.25], [-0.0, 1.12, 17.56], [-2.43, 4.66, 17.8], [-4.1, 4.89, 18.12], [-4.59, 2.27, 18.68], [-0.0, 3.78, 19.2], [-1.67, 4.17, 19.27], [-4.1, 3.94, 20.74], [-2.42, 4.32, 20.82], [-2.18, 0.62, 21.34], [-1.67, 3.22, 21.91], [-14.54, 3.42, 22.18], [-2.38, 1.74, 22.53], [-4.09, 2.0, 22.75], [-4.54, 4.6, 23.3], [-0.08, 0.84, 23.67], [-1.63, 1.27, 23.96], [-13.82, 2.26, 6.8], [-12.32, 2.62, 7.22], [-11.73, 4.1, 7.33], [-11.37, 1.46, 7.96], [-9.67, 1.68, 8.2], [-12.12, 0.01, 8.48], [-13.8, 0.19, 8.77], [-14.33, 2.77, 9.44], [-9.7, 4.31, 9.89], [-11.38, 4.71, 9.94], [-13.8, 4.51, 11.42], [-12.13, 4.88, 11.49], [-11.87, 1.17, 12.02], [-11.37, 3.77, 12.58], [-9.7, 4.01, 12.9], [-12.12, 2.33, 13.13], [-13.8, 2.56, 13.45], [-14.29, 5.16, 14.01], [-9.7, 1.45, 14.54], [-11.37, 1.84, 14.61], [-13.8, 1.61, 16.09], [-12.12, 1.99, 16.15], [-11.87, 3.5, 16.69], [-11.37, 0.89, 17.25], [-9.7, 1.12, 17.56], [-12.12, 4.66, 17.8], [-13.8, 4.89, 18.12], [-14.29, 2.27, 18.68], [-9.69, 3.78, 19.21], [-11.37, 4.18, 19.27], [-13.79, 3.93, 20.73], [-12.12, 4.32, 20.82], [-11.88, 0.61, 21.37], [-11.36, 3.2, 21.89], [-9.7, 3.43, 22.21], [-12.1, 1.77, 22.52], [-13.78, 2.01, 22.77], [-14.16, 4.58, 23.27], [-9.84, 0.89, 23.71], [-11.39, 1.34, 23.99], [-4.13, 2.1, 43.6], [-7.63, 2.1, 43.6], [-2.24, 0.09, 43.37], [-5.88, 3.06, 42.75], [-7.78, 0.49, 42.62], [-3.98, 0.49, 42.62], [-2.24, 3.07, 43.05], [-5.88, 0.1, 42.66], [-3.75, 4.07, 41.57], [-0.75, 4.07, 41.56], [-3.76, 1.37, 40.94], [-0.74, 1.37, 40.94], [-5.88, 2.84, 40.51], [-2.24, 0.13, 39.89], [-7.7, 3.01, 39.93], [-4.06, 3.01, 39.93], [-5.88, 0.6, 39.94], [-2.24, 3.15, 39.37], [-4.44, 4.56, 38.8], [-7.33, 4.56, 38.8], [-4.45, 1.97, 38.29], [-7.32, 1.97, 38.29], [-2.25, 0.57, 37.75], [-5.88, 3.28, 37.22], [-7.7, 0.41, 37.18], [-4.06, 0.41, 37.18], [-2.25, 2.77, 37.14], [-5.88, 0.25, 36.62], [-3.69, 4.08, 36.07], [-0.81, 4.08, 36.07], [-3.69, 1.47, 35.57], [-0.81, 1.47, 35.57], [-5.88, 2.87, 35.03], [-2.24, 0.16, 34.5], [-7.7, 3.02, 34.46], [-4.07, 3.02, 34.46], [-5.88, 0.67, 34.42], [-2.25, 3.17, 33.9], [-4.45, 4.58, 33.35], [-7.32, 4.58, 33.35], [-4.45, 1.97, 32.85], [-7.32, 1.97, 32.85], [-2.25, 0.57, 32.31], [-5.88, 3.28, 31.78], [-7.7, 0.41, 31.74], [-4.06, 0.41, 31.74], [-2.25, 2.77, 31.7], [-5.88, 0.25, 31.17], [-3.7, 4.0, 30.75], [-0.81, 4.05, 30.64], [-3.63, 1.46, 30.18], [-0.77, 1.47, 30.12], [-5.97, 2.81, 29.62], [-2.25, 0.05, 29.31], [-7.71, 3.04, 28.85], [-4.11, 2.94, 29.09], [-6.18, 0.62, 29.07], [-2.3, 3.21, 28.4], [-4.48, 4.68, 28.46], [-7.1, 4.46, 27.59], [-4.82, 1.85, 27.57], [-7.58, 1.72, 27.26], [-2.34, 0.84, 27.15], [-6.09, 2.87, 26.0], [-7.46, 0.32, 25.86], [-4.06, 0.25, 26.87], [-2.51, 2.74, 25.69], [-4.18, 1.17, 25.18], [-4.29, 3.94, 25.88], [-0.83, 4.02, 25.65], [-11.41, 2.1, 43.6], [-0.36, 2.1, 43.6], [-9.52, 0.09, 43.37], [-13.15, 3.06, 42.75], [-0.51, 0.49, 42.62], [-11.25, 0.49, 42.62], [-9.52, 3.07, 43.05], [-13.15, 0.1, 42.66], [-11.02, 4.07, 41.57], [-8.02, 4.07, 41.56], [-11.03, 1.37, 40.94], [-8.01, 1.37, 40.94], [-13.16, 2.84, 40.51], [-9.52, 0.13, 39.89], [-0.42, 3.01, 39.93], [-11.34, 3.01, 39.93], [-13.16, 0.6, 39.94], [-9.52, 3.15, 39.37], [-11.71, 4.56, 38.8], [-0.05, 4.56, 38.8], [-11.72, 1.97, 38.29], [-0.05, 1.97, 38.29], [-9.52, 0.57, 37.75], [-13.16, 3.28, 37.22], [-0.43, 0.41, 37.18], [-11.34, 0.41, 37.18], [-9.52, 2.77, 37.14], [-13.16, 0.25, 36.62], [-10.96, 4.08, 36.07], [-8.09, 4.08, 36.07], [-10.96, 1.47, 35.57], [-8.09, 1.47, 35.57], [-13.16, 2.87, 35.03], [-9.52, 0.16, 34.5], [-0.43, 3.02, 34.46], [-11.34, 3.02, 34.46], [-13.15, 0.67, 34.42], [-9.52, 3.17, 33.9], [-11.72, 4.58, 33.35], [-0.05, 4.58, 33.35], [-11.72, 1.97, 32.85], [-0.05, 1.97, 32.85], [-9.52, 0.57, 32.31], [-13.16, 3.28, 31.78], [-0.43, 0.41, 31.74], [-11.34, 0.41, 31.74], [-9.52, 2.77, 31.7], [-13.16, 0.25, 31.17], [-10.92, 4.16, 30.51], [-8.1, 4.18, 30.45], [-11.0, 1.57, 30.06], [-8.15, 1.53, 30.08], [-13.13, 2.94, 29.51], [-9.59, 0.25, 29.02], [-0.45, 3.01, 28.97], [-11.35, 3.14, 28.85], [-13.07, 0.72, 29.06], [-9.51, 3.31, 28.24], [-11.61, 4.82, 27.77], [-0.0, 4.67, 28.11], [-11.61, 2.07, 27.12], [-14.44, 1.96, 27.39], [-9.31, 0.88, 25.35], [-13.41, 3.12, 25.63], [-0.64, 0.37, 26.61], [-11.73, 0.57, 25.93], [-9.75, 3.12, 25.98], [-13.8, 0.86, 25.22], [-11.54, 4.08, 25.28], [-7.84, 3.83, 25.24]], "relaxed_positions_A": [[-8.97, 2.26, 6.8], [-7.47, 2.62, 7.22], [-6.88, 4.1, 7.33], [-6.52, 1.46, 7.96], [-4.82, 1.68, 8.2], [-7.27, 0.01, 8.48], [-8.95, 0.19, 8.77], [-9.48, 2.77, 9.44], [-4.85, 4.31, 9.89], [-6.53, 4.71, 9.94], [-8.95, 4.51, 11.42], [-7.28, 4.88, 11.49], [-7.02, 1.17, 12.02], [-6.52, 3.77, 12.58], [-4.85, 4.01, 12.9], [-7.27, 2.33, 13.13], [-8.95, 2.56, 13.45], [-9.44, 5.16, 14.01], [-4.85, 1.45, 14.54], [-6.52, 1.84, 14.61], [-8.95, 1.61, 16.09], [-7.27, 1.99, 16.15], [-7.02, 3.5, 16.69], [-6.52, 0.89, 17.25], [-4.85, 1.12, 17.56], [-7.27, 4.66, 17.8], [-8.95, 4.89, 18.12], [-9.44, 2.27, 18.68], [-4.86, 3.79, 19.21], [-6.53, 4.18, 19.3], [-8.94, 3.91, 20.76], [-7.27, 4.31, 20.86], [-7.05, 0.59, 21.44], [-6.52, 3.19, 21.97], [-4.84, 3.43, 22.21], [-7.26, 1.74, 22.61], [-8.94, 2.02, 22.86], [-9.45, 4.61, 23.31], [-4.93, 0.88, 23.73], [-6.53, 1.21, 24.08], [-4.12, 2.26, 6.8], [-2.62, 2.62, 7.22], [-2.03, 4.1, 7.33], [-1.67, 1.46, 7.96], [-14.52, 1.68, 8.2], [-2.42, 0.01, 8.48], [-4.1, 0.19, 8.77], [-4.63, 2.77, 9.44], [-0.0, 4.31, 9.89], [-1.68, 4.71, 9.94], [-4.1, 4.51, 11.42], [-2.43, 4.88, 11.49], [-2.17, 1.17, 12.02], [-1.68, 3.77, 12.58], [-0.0, 4.01, 12.9], [-2.43, 2.33, 13.13], [-4.1, 2.56, 13.45], [-4.59, 5.16, 14.01], [-0.0, 1.45, 14.54], [-1.68, 1.84, 14.61], [-4.1, 1.61, 16.09], [-2.43, 1.99, 16.15], [-2.17, 3.5, 16.69], [-1.68, 0.89, 17.25], [-0.0, 1.12, 17.56], [-2.43, 4.66, 17.8], [-4.1, 4.89, 18.12], [-4.59, 2.27, 18.68], [-0.01, 3.78, 19.2], [-1.68, 4.16, 19.27], [-4.11, 3.94, 20.74], [-2.43, 4.32, 20.82], [-2.18, 0.62, 21.32], [-1.68, 3.21, 21.92], [-14.55, 3.4, 22.18], [-2.39, 1.73, 22.52], [-4.09, 1.99, 22.76], [-4.52, 4.59, 23.32], [-0.09, 0.82, 23.67], [-1.64, 1.25, 23.95], [-13.82, 2.26, 6.8], [-12.32, 2.62, 7.22], [-11.73, 4.1, 7.33], [-11.37, 1.46, 7.96], [-9.67, 1.68, 8.2], [-12.12, 0.01, 8.48], [-13.8, 0.19, 8.77], [-14.33, 2.77, 9.44], [-9.7, 4.31, 9.89], [-11.38, 4.71, 9.94], [-13.8, 4.51, 11.42], [-12.13, 4.88, 11.49], [-11.87, 1.17, 12.02], [-11.37, 3.77, 12.58], [-9.7, 4.01, 12.9], [-12.12, 2.33, 13.13], [-13.8, 2.56, 13.45], [-14.29, 5.16, 14.01], [-9.7, 1.45, 14.54], [-11.37, 1.84, 14.61], [-13.8, 1.61, 16.09], [-12.12, 1.99, 16.15], [-11.87, 3.5, 16.69], [-11.37, 0.89, 17.25], [-9.7, 1.12, 17.56], [-12.12, 4.66, 17.8], [-13.8, 4.89, 18.12], [-14.29, 2.27, 18.68], [-9.7, 3.78, 19.21], [-11.37, 4.18, 19.28], [-13.79, 3.93, 20.73], [-12.12, 4.32, 20.82], [-11.87, 0.6, 21.38], [-11.37, 3.2, 21.9], [-9.71, 3.43, 22.22], [-12.1, 1.76, 22.53], [-13.79, 1.99, 22.78], [-14.17, 4.54, 23.3], [-9.85, 0.88, 23.73], [-11.4, 1.35, 24.01], [-4.11, 2.14, 43.62], [-7.6, 2.14, 43.62], [-2.22, 0.13, 43.39], [-5.85, 3.1, 42.77], [-7.75, 0.53, 42.64], [-3.95, 0.53, 42.64], [-2.22, 3.11, 43.07], [-5.85, 0.14, 42.68], [-3.72, 4.11, 41.58], [-0.72, 4.11, 41.58], [-3.73, 1.41, 40.95], [-0.71, 1.41, 40.96], [-5.85, 2.88, 40.53], [-2.22, 0.18, 39.91], [-7.67, 3.05, 39.95], [-4.04, 3.05, 39.95], [-5.85, 0.64, 39.96], [-2.22, 3.19, 39.39], [-4.41, 4.6, 38.82], [-7.3, 4.6, 38.82], [-4.42, 2.01, 38.31], [-7.29, 2.01, 38.31], [-2.22, 0.61, 37.77], [-5.86, 3.32, 37.24], [-7.67, 0.45, 37.2], [-4.04, 0.45, 37.2], [-2.22, 2.81, 37.16], [-5.86, 0.3, 36.64], [-3.66, 4.12, 36.09], [-0.78, 4.12, 36.09], [-3.66, 1.51, 35.59], [-0.78, 1.51, 35.59], [-5.86, 2.91, 35.05], [-2.22, 0.2, 34.52], [-7.67, 3.06, 34.48], [-4.04, 3.06, 34.48], [-5.85, 0.71, 34.44], [-2.22, 3.22, 33.92], [-4.42, 4.62, 33.37], [-7.29, 4.62, 33.37], [-4.42, 2.01, 32.87], [-7.29, 2.01, 32.87], [-2.22, 0.61, 32.33], [-5.86, 3.32, 31.8], [-7.67, 0.45, 31.76], [-4.04, 0.45, 31.76], [-2.22, 2.81, 31.72], [-5.86, 0.3, 31.19], [-3.69, 4.03, 30.79], [-0.77, 4.09, 30.68], [-3.59, 1.51, 30.21], [-0.74, 1.52, 30.14], [-5.94, 2.84, 29.65], [-2.22, 0.09, 29.34], [-7.67, 3.07, 28.86], [-4.09, 2.97, 29.11], [-6.16, 0.65, 29.09], [-2.27, 3.25, 28.45], [-4.42, 4.74, 28.52], [-7.02, 4.48, 27.58], [-4.83, 1.88, 27.59], [-7.58, 1.71, 27.28], [-2.33, 0.93, 27.17], [-6.09, 2.87, 25.99], [-7.46, 0.32, 25.87], [-4.05, 0.29, 26.9], [-2.56, 2.8, 25.54], [-4.21, 1.18, 25.2], [-4.31, 3.98, 25.93], [-0.88, 4.06, 25.71], [-11.38, 2.14, 43.62], [-0.33, 2.14, 43.62], [-9.49, 0.13, 43.39], [-13.13, 3.1, 42.77], [-0.48, 0.53, 42.64], [-11.22, 0.53, 42.64], [-9.49, 3.11, 43.07], [-13.13, 0.14, 42.68], [-10.99, 4.11, 41.58], [-7.99, 4.11, 41.58], [-11.0, 1.41, 40.95], [-7.98, 1.41, 40.96], [-13.13, 2.88, 40.53], [-9.49, 0.18, 39.91], [-0.4, 3.05, 39.95], [-11.31, 3.05, 39.95], [-13.13, 0.64, 39.96], [-9.49, 3.19, 39.39], [-11.69, 4.6, 38.82], [-0.02, 4.6, 38.82], [-11.69, 2.01, 38.31], [-0.02, 2.01, 38.31], [-9.49, 0.61, 37.77], [-13.13, 3.32, 37.24], [-0.4, 0.45, 37.2], [-11.31, 0.45, 37.2], [-9.49, 2.81, 37.16], [-13.13, 0.3, 36.64], [-10.93, 4.12, 36.09], [-8.06, 4.12, 36.09], [-10.93, 1.51, 35.59], [-8.06, 1.51, 35.59], [-13.13, 2.91, 35.05], [-9.49, 0.2, 34.52], [-0.4, 3.06, 34.48], [-11.31, 3.06, 34.48], [-13.13, 0.71, 34.44], [-9.49, 3.22, 33.92], [-11.69, 4.62, 33.37], [-0.02, 4.62, 33.37], [-11.69, 2.01, 32.87], [-0.02, 2.01, 32.87], [-9.49, 0.61, 32.33], [-13.13, 3.32, 31.8], [-0.4, 0.45, 31.76], [-11.31, 0.45, 31.76], [-9.49, 2.81, 31.72], [-13.13, 0.3, 31.19], [-10.89, 4.19, 30.54], [-8.06, 4.21, 30.47], [-10.96, 1.61, 30.1], [-8.12, 1.56, 30.1], [-13.1, 2.98, 29.53], [-9.58, 0.3, 29.03], [-0.41, 3.05, 28.98], [-11.32, 3.18, 28.86], [-13.04, 0.76, 29.08], [-9.47, 3.38, 28.27], [-11.58, 4.87, 27.82], [-0.02, 4.75, 28.16], [-11.53, 2.08, 27.17], [-14.37, 2.01, 27.39], [-9.31, 0.88, 25.37], [-13.49, 3.16, 25.36], [-0.64, 0.43, 26.65], [-11.75, 0.6, 25.97], [-9.79, 3.13, 25.98], [-13.82, 0.85, 25.22], [-11.6, 4.1, 25.33], [-7.86, 3.82, 25.28]], "largest_force_eV_per_A": 0.079}, "notes_on_the_results": {"warnings": ["The joined cell has rearranged, moving an atom of F in NaMgF₃ by 1.9 Å, and another search could end elsewhere.", "The crystals have begun to react or mix, and the values include that. These atoms have lost at least half of their shortest bonds to their own crystal, and are bonded to the other: 2 F of NaMgF₃ (from Mg to Si)."]}, "run_times": ["structure search with the learned potential PET-MAD and D3 (260 atoms): 702 s on 16 vCPUs (Intel Xeon).", "r²SCAN+rVV10 potentials and edges of a bulk crystal in our DFT code, 2 runs (10 to 20 atoms): 5 to 12 s each on 16 vCPUs (AMD EPYC).", "HSE06 band edges of a bulk crystal in our DFT code, 2 runs (10 to 20 atoms): 7 to 13 s each on 16 vCPUs (AMD EPYC).", "r²SCAN+rVV10 relaxation of a slab in our DFT code, 3 runs (120 to 260 atoms): 60 to 2,019 s each on 16 vCPUs (AMD EPYC, Intel Xeon).", "r²SCAN+rVV10 single point of a slab in our DFT code, 3 runs (120 to 260 atoms): 29 to 363 s each on 16 vCPUs (AMD EPYC, Intel Xeon)."]}